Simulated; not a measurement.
{"property": "ideal shear strength", "host": "Cu2O", "host_structure": "cuprite", "load": "shear on (0 1 1) along [0 1 -1]", "series": ["Ideal strengths of cuprite Cu2O", "The ideal strength of cuprite crystals in shear on (0 1 1) along [0 1 -1]"], "definition": "The crystal's (0 1 1) planes, whose normal is z, are sheared evenly towards [0 1 -1], which is x, with its atoms and the other five stresses relaxed. The ideal strength is the first peak of the true stress against the engineering strain, along a path that keeps the cell's periodicity and the symmetry that the load leaves. It is an upper bound for a crystal with no defects, and real ones usually fail far below it.", "method": "r²SCAN, PBEsol and RPBE each relaxed the crystal and followed its own path, in VASP 6.6.1 (a patched build), in a cell of 6 atoms with 256 k-points and Gaussian smearing of 0.07 eV. All values are from plane waves to 600 eV and the PAW datasets Cu_GW and O_GW_new. Stresses were corrected for the basis's Pulay stress. An optimiser of ours relaxed whatever the load's symmetry leaves free, until what was left should change the stress by about 1% or 0.02 GPa, though a point, even the peak, can be some 6% high where the crystal is about to give way. The highest point was then nudged, within that symmetry, and relaxed again more tightly. A fall of under 2% or 0.03 GPa isn't counted as a peak. The peak is the highest calculated point, so its strain can be off by half a step, and its stress can be about 2% low. HSE06 is a single point at r²SCAN's peak, on 54 k-points. Its stress is the slope of its energy along that path, with r²SCAN's change to the finer mesh added, so it only estimates its own peak. The runs had no spin, and at the highest stress a start from parallel moments found no lower state. r²SCAN's path was tested near its highest stress, and further back if it was unstable there. The test took the phonons by finite displacements (Phonopy), at the 4 wavevectors of a supercell of 24 atoms with 27 k-points, and long waves in every direction from the elastic constants under that stress. It misses instabilities at other wavevectors, and any that has healed by that strain. Wavevectors are in the conventional cell's reciprocal vectors. Gaps are those on the k-mesh. There is no spin–orbit coupling, zero-point motion or temperature.", "known_errors": "On the cases calculated so far, the main method missed its check against published measurements, most of them taken from abstracts or at second hand: a crystal's lowest limit in shear differed from the stress at an indenter's first pop-in by 38% (1.9 GPa) at the median of 22 crystals, and was the higher in 12, and the order was right in 83% of the pairs whose measurements differ by over 30%. In a sample of cases, a finer k-mesh with less smearing moved most peaks by under 1%, but several metals' by up to 7%. Where a curve pauses, the mesh can also decide whether that pause counts as the first peak, and so change the value severalfold. Single points in a second code, our DFT code, on the same structures gave most peak stresses within 2%, and all over 1 GPa within 6%. Where PBEsol's peak was estimated in the same way as HSE06's, as a test, it missed that functional's own by 1% at the median, but by over 10% in a few cases.", "doubts": ["Some of these results are doubtful; see the notes after them."], "peak_stress_GPa": {"r2SCAN": 5.48, "PBEsol": 4.99, "RPBE": 5.08, "HSE06": 6.34}, "agreement": "The methods span 1.35 GPa, or 25% of their mean size.", "strain_at_the_peak_percent": {"r2SCAN": 63.0, "PBEsol": 63.0, "RPBE": 59.5}, "how_the_path_ends": {"r2SCAN, PBEsol and RPBE": "The stress passes through a smooth peak."}, "earlier_instability": "In r²SCAN no tested phonon or long wave is clearly unstable at a strain of 59.5%, where the stress is 98% of its highest.", "peak_stress_over_modulus_under_this_load_r2SCAN": 0.652, "unstrained_crystal": {"space_group": "Pn-3m (224)", "conventional_cell_to_which_the_indices_refer": {"r2SCAN": {"a_ang": 4.247}, "PBEsol": {"a_ang": 4.222}, "RPBE": {"a_ang": 4.351}}, "modulus_under_this_load_from_the_elastic_constants_r2SCAN_GPa": 8.4, "the_same_from_a_parabola_through_the_path's_first_three_points_r2SCAN_GPa": 8.5, "structure_r2SCAN": {"cell_ang": [[0.0, -4.247, 0.0], [3.003, 0.0, 3.003], [-3.003, 0.0, 3.003]], "atoms_ang": ["Cu 0.000 -1.062 1.502", "Cu 1.502 -3.185 3.003", "Cu -1.502 -3.185 3.003", "Cu 0.000 -1.062 4.505", "O 0.000 0.000 0.000", "O 0.000 -2.124 3.003"]}}, "path_r2SCAN": {"columns": ["strain_percent", "stress_GPa", "energy_meV_per_atom", "volume_change_percent", "strain_along_z_percent", "the_Cu–O_bond_that_stretches_most_ang", "gap_eV"], "rows": ["0.0 | 0.0 | 0.0 | 0.0 | 0.0 | 1.839 | 0.79", "1.4 | 0.12 | 0.0 | 0.0 | 0.0 | 1.839 | 0.77", "3.5 | 0.3 | 0.4 | 0.0 | -0.1 | 1.839 | 0.74", "7.0 | 0.61 | 1.7 | -0.2 | -0.2 | 1.84 | 0.7", "10.5 | 0.93 | 3.9 | -0.3 | 0.1 | 1.841 | 0.65", "14.0 | 1.19 | 6.8 | -0.6 | 0.2 | 1.843 | 0.61", "17.5 | 1.44 | 10.6 | -0.9 | 0.2 | 1.845 | 0.57", "21.0 | 1.72 | 15.1 | -1.3 | 0.2 | 1.848 | 0.5", "24.5 | 1.98 | 20.4 | -1.8 | 0.2 | 1.852 | 0.38", "25.4 | 2.02 | 21.9 | -1.9 | 0.1 | 1.853 | 0.35", "26.2 | 2.07 | 23.3 | -2.0 | 0.0 | 1.854 | 0.32", "28.0 | 2.16 | 26.4 | -2.3 | -0.2 | 1.855 | 0.25", "31.5 | 2.45 | 33.0 | -3.0 | -0.5 | 1.86 | 0.13", "32.4 | 2.54 | 34.9 | -3.1 | -0.6 | 1.862 | 0.1", "33.2 | 2.6 | 36.8 | -3.3 | -0.7 | 1.863 | 0.07", "35.0 | 2.73 | 40.6 | -3.6 | -0.9 | 1.866 | 0.02", "38.5 | 2.92 | 48.9 | -4.4 | -1.7 | 1.871 | 0.11", "42.0 | 3.26 | 57.9 | -5.2 | -2.2 | 1.878 | 0.14", "45.5 | 3.66 | 68.2 | -6.0 | -2.7 | 1.887 | 0.14", "49.0 | 4.06 | 79.7 | -6.8 | -3.1 | 1.897 | 0.14", "52.5 | 4.5 | 92.5 | -7.6 | -3.4 | 1.91 | 0.14", "56.0 | 4.98 | 106.8 | -8.3 | -3.4 | 1.926 | 0.14", "59.5 | 5.35 | 122.6 | -8.9 | -3.2 | 1.944 | 0.12", "63.0 | 5.48 | 139.1 | -9.5 | -2.9 | 1.965 | 0.0", "66.5 | 5.29 | 155.8 | -9.9 | -2.4 | 1.99 | 0.0"]}, "tests_of_stability_r2SCAN": {"columns": ["strain_percent", "lowest_phonon", "stiffness_of_the_softest_long_wave_GPa"], "rows": ["59.5 | 1.18 THz at q = (0, 0.5, 0.5) | 6.4"]}, "path_PBEsol_strain_percent_and_stress_GPa": "0.0 0.0; 1.4 0.12; 3.5 0.32; 7.0 0.61; 10.5 0.89; 14.0 1.19; 17.5 1.45; 21.0 1.69; 24.5 1.91; 28.0 2.11; 31.5 2.31; 35.0 2.53; 38.5 2.74; 42.0 2.99; 45.5 3.29; 49.0 3.65; 52.5 4.07; 56.0 4.5; 59.5 4.85; 63.0 4.99; 66.5 4.88", "path_RPBE_strain_percent_and_stress_GPa": "0.0 0.0; 1.4 0.13; 3.5 0.33; 7.0 0.68; 10.5 1.01; 14.0 1.33; 17.5 1.64; 21.0 1.95; 24.5 2.24; 28.0 2.51; 31.5 2.78; 35.0 3.05; 38.5 3.33; 42.0 3.61; 45.5 3.92; 49.0 4.28; 52.5 4.64; 56.0 4.94; 59.5 5.08; 63.0 5.02; 66.5 4.72", "at_the_highest_stress_r2SCAN": {"space_group": "P2/c (13)", "stresses_xx_yy_zz_yz_xz_xy_GPa_tension_positive": [0.0, 0.0, -0.01, 0.0, 5.48, 0.0], "bonds_in_the_cell_with_their_lengths_unstrained_and_here_ang": ["4 Cu–O: 1.84 to 1.97", "4 Cu–O: 1.84 to 1.87"], "structure": {"cell_ang": [[0.0, -4.45, 0.0], [4.565, 0.0, 2.916], [-0.781, 0.0, 2.916]], "atoms_ang": ["Cu 0.946 -1.113 1.458", "Cu 3.228 -3.338 2.916", "Cu 0.556 -3.338 2.916", "Cu 2.838 -1.113 4.374", "O 0.000 -0.195 0.000", "O 1.892 -2.030 2.916"]}}, "gaps_there_on_HSE06's_mesh_eV": {"HSE06": 0.08, "r2SCAN": 0.0}, "notes_on_the_results": {"doubts": ["The peak is far out, so a distortion that the path forbids may well set in much earlier."]}, "run_times": ["r²SCAN relaxation of the crystal, in VASP (6 atoms): 124 s on 16 vCPUs (AMD EPYC).", "r²SCAN relaxations along the path, in VASP, 2 runs (6 atoms): 1,261 to 1,309 s each on 16 vCPUs (AMD EPYC).", "r²SCAN single point at the peak, and a trial of moments, in VASP (6 atoms): 189 s on 16 vCPUs (Intel Xeon).", "HSE06 single point at the peak, in VASP (6 atoms): 347 s on 32 vCPUs (AMD EPYC).", "r²SCAN single point at the peak, in VASP (6 atoms): 27 s on 16 vCPUs (AMD EPYC).", "r²SCAN phonons and stiffness of the unstrained crystal, in VASP (24 atoms): 298 s on 32 vCPUs (Intel Xeon).", "r²SCAN phonons and stiffness of the strained crystal, in VASP (24 atoms): 1,766 s on 32 vCPUs (AMD EPYC).", "PBEsol relaxation of the crystal, in VASP (6 atoms): 32 s on 16 vCPUs (Intel Xeon).", "PBEsol relaxations along the path, in VASP (6 atoms): 978 s on 16 vCPUs (AMD EPYC).", "RPBE relaxation of the crystal, in VASP (6 atoms): 29 s on 16 vCPUs (Intel Xeon).", "RPBE relaxations along the path, in VASP (6 atoms): 1,037 s on 16 vCPUs (AMD EPYC)."]}